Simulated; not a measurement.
{"property": "how strain changes a point defect's energies", "host": "β-Si3N4", "formula": "Si3N4", "defect": "Ta on a site of Si", "symbol": "Ta_Si", "method": "Plane-wave PAW DFT in our DFT code, in a supercell of 168 sites with one k-point away from Γ, Gaussian smearing of 0.01 eV and no symmetry, at 0 K and without vibrations, dispersion or spin–orbit coupling. Each charge starts from its own lowest site, structure and spin, which a search of many sites, rebonded shapes and random moves had found in r²SCAN and HSE06, without strain. HSE06 relaxed the atoms to 0.005 eV/Å without strain, and to 0.01 at each strain of the series. DD-r²SCAN and r²SCAN each moved the atoms again, without strain. Each method has its own lattice and elastic constants, and its cutoff's middle is 510 eV in HSE06, 570 eV in DD-r²SCAN and 570 eV in r²SCAN. DD-r²SCAN is a dielectric-dependent global hybrid on r²SCAN, whose 24.8% of exact exchange is the inverse of r²SCAN's optical permittivity. Each relaxed cell was searched for lower electronic states, with an open shell's net spin held. A strained one starts from the unstrained structure and magnetic order, so another form may come lower under strain. Dipoles come from the stress less the perfect supercell's, averaged over the defect's own symmetry. Charged formation energies have Kumagai and Oba's correction, with r²SCAN's static permittivity and its slope in the strain. Their dipoles take the band edge's own slope, in place of the program's estimated offset.", "known_error": "Against measurements, and as a share of their mean size, HSE06 missed the volumes of 12 dopants in Si, Ge, GaAs and diamond by 20% on average, the pressure shifts of 16 levels in Si, Ge, GaAs and InP by 19%, and the traceless dipoles of 6 defects in Si and diamond by 26%, with every clear sign right. Most of those levels' shifts are largely the band's own. No other host was checked, and so no oxide or nitride.", "definitions": "Strain and stress are positive in tension. The conventional cell's a lies along x and its b in the plane of x and y, and tensors are listed as xx, yy, zz, yz, xz and xy. The elastic dipole is minus the formation energy's slope in the strain, with the atoms' chemical potentials fixed. The relaxation volume is that energy's slope in the pressure, where 1 Å³ is 6.24 meV/GPa. It's the crystal's change of volume at a fixed number of sites. An atom's listed neighbours are only its nearest, and may leave out bonds that are over about a tenth longer. A charged defect's values depend on where its electrons go, and have the Fermi level tied to the valence band's top unless they name the conduction band. Where a strain splits either edge, dipoles and slopes take its mean, while the series takes the highest valence state and the lowest conduction one. Under biaxial strain the crystal is a film on the named plane with a free face, and under uniaxial stress a bar along the named direction with free sides, both by linear elasticity. Slopes are for the printed orientation under each equivalent plane or direction. The series takes at each sign the one that lowers the energy most, as if the defect could turn. Each charge is oriented and turned by itself, so the difference of two charges' printed slopes needn't be a level's. The values hold only for the printed form and its copies under the host's symmetry. Any form on an unlike site or along an unlike bond wasn't strained, though it can lie close in energy and have slopes of the other sign.", "notes": ["At the charge -1: Another spin lay close in the search, so the spin is uncertain.", "By the search it can also take the charge -3 and -2, at which it wasn't strained.", "All the methods share a supercell and k-point that needn't have the host's symmetry. Where an unpaired electron has nearly equal orbitals to choose from, that can pick one or turn the dipole."], "host_crystal": {"space_group": "P6_3/m", "a_b_c_Å": {"HSE06": [7.598, 7.598, 2.903], "DD-r²SCAN": [7.566, 7.566, 2.892], "r²SCAN": [7.605, 7.605, 2.906]}, "volume_per_atom_Å3": {"HSE06": 10.36, "DD-r²SCAN": 10.24, "r²SCAN": 10.4}, "bulk_modulus_GPa": {"HSE06": 257, "DD-r²SCAN": 269, "r²SCAN": 254}, "elastic_constants_in_HSE06_GPa": {"C11": 439, "C12": 199, "C13": 116, "C33": 571, "C44": 109, "C66": 120}, "band_gap_eV": {"HSE06": 5.78, "DD-r²SCAN": 7.01, "r²SCAN": 4.99}, "gap_under_pressure_meV_per_GPa": {"HSE06": 13.8, "DD-r²SCAN": 14.1, "r²SCAN": 14.4}, "dipole_to_add_per_unit_charge_for_the_conduction_band_in_HSE06_eV": [-4.3, -4.3, 21.1, 0.0, 0.0, 0.0]}, "states": [{"charge": 1, "net_spin_μB": 0, "structure_in_HSE06": {"point_group_within_0.1_Å": "m", "in_words": "One Ta has 4 N at 1.91 Å, and lies on a site of Si, which in the perfect crystal has 4 neighbours at a mean 1.73 Å.", "nearest_atoms_Å": ["Ta 0.00 0.00 0.00", "N -0.09 0.96 -1.64", "N 1.43 -1.26 0.00", "N -0.09 0.96 1.64", "N -1.53 -1.14 0.00"]}, "Bader_charges_and_volumes_in_HSE06": "Ta +2.67 e and 10.8 Å³; the perfect host's N -2.39 e and 15.7 Å³; the perfect host's Si +3.19 e and 3.2 Å³", "elastic_dipole_eV": {"HSE06": [12.4, 14.0, 18.2, 0.0, 0.0, -2.8], "DD-r²SCAN": [13.0, 14.6, 19.0, 0.0, 0.0, -2.8], "r²SCAN": [12.4, 13.9, 18.3, 0.0, 0.0, -2.7]}, "relaxation_volume_Å3": {"HSE06": 9.2, "DD-r²SCAN": 9.2, "r²SCAN": 9.3}, "relaxation_volume_with_the_Fermi_level_at_the_conduction_band_Å3": {"HSE06": 11.4, "DD-r²SCAN": 11.4, "r²SCAN": 11.6}, "slopes_of_the_formation_energy": {"meV_per_%_of_biaxial_strain": {"(0 0 1)": {"HSE06": -190, "DD-r²SCAN": -199, "r²SCAN": -190}}, "meV_per_%_of_strain_under_uniaxial_stress": {"[1 0 0]": {"HSE06": -44, "DD-r²SCAN": -46, "r²SCAN": -44}, "[1 1 0]": {"HSE06": -26, "DD-r²SCAN": -29, "r²SCAN": -27}, "[0 1 0]": {"HSE06": -94, "DD-r²SCAN": -98, "r²SCAN": -94}}}}, {"charge": 0, "net_spin_μB": 1, "structure_in_HSE06": {"point_group_within_0.04_Å": "m", "in_words": "One Ta has 4 N at 1.94 to 2.01 Å, and lies 0.25 Å from a site of Si, which in the perfect crystal has 4 neighbours at a mean 1.73 Å. The largest moments, in μB, are 0.62 on Ta.", "nearest_atoms_Å": ["Ta 0.00 0.00 0.00", "N -0.67 -0.59 1.72", "N -0.67 -0.59 -1.72", "N 0.48 1.89 0.00", "N 1.84 -0.82 0.00"]}, "Bader_charges_and_volumes_in_HSE06": "Ta +2.34 e and 11.8 Å³", "elastic_dipole_eV": {"HSE06": [9.8, 17.9, 23.1, 0.0, 0.0, 2.7], "DD-r²SCAN": [10.4, 18.7, 24.3, 0.0, 0.0, 2.6], "r²SCAN": [9.8, 17.9, 23.1, 0.0, 0.0, 2.6]}, "relaxation_volume_Å3": {"HSE06": 10.4, "DD-r²SCAN": 10.5, "r²SCAN": 10.6}, "slopes_of_the_formation_energy": {"meV_per_%_of_biaxial_strain": {"(0 0 1)": {"HSE06": -183, "DD-r²SCAN": -193, "r²SCAN": -186}}, "meV_per_%_of_strain_under_uniaxial_stress": {"[1 0 0]": {"HSE06": 5, "DD-r²SCAN": 3, "r²SCAN": 4}, "[1 1 0]": {"HSE06": -115, "DD-r²SCAN": -118, "r²SCAN": -114}, "[0 1 0]": {"HSE06": -48, "DD-r²SCAN": -53, "r²SCAN": -51}}}}, {"charge": -1, "net_spin_μB": 0, "structure_in_HSE06": {"point_group_within_0.1_Å": "m", "in_words": "One Ta has 4 N at 1.94 to 2.08 Å, 1 N at 2.64 Å and 2 Si at 2.75 Å, and lies 0.36 Å from a site of Si, which in the perfect crystal has 4 neighbours at a mean 1.73 Å. The host's other largest moves are N by 0.34 Å and N by 0.34 Å.", "nearest_atoms_Å": ["Ta 0.00 0.00 0.00", "N -0.50 -0.58 1.78", "N -0.50 -0.58 -1.78", "N 0.57 1.90 -0.01", "N 1.91 -0.80 0.00", "N -2.10 1.60 0.00", "Si -1.85 -1.51 -1.36", "Si -1.85 -1.51 1.36"]}, "Bader_charges_and_volumes_in_HSE06": "Ta +2.01 e and 12.5 Å³", "elastic_dipole_eV": {"HSE06": [11.0, 21.4, 23.3, 0.0, 0.0, 4.2], "DD-r²SCAN": [11.5, 22.2, 24.6, 0.0, 0.0, 4.2], "r²SCAN": [11.4, 21.8, 23.2, 0.0, 0.0, 4.0]}, "relaxation_volume_Å3": {"HSE06": 11.5, "DD-r²SCAN": 11.5, "r²SCAN": 11.8}, "relaxation_volume_with_the_Fermi_level_at_the_conduction_band_Å3": {"HSE06": 9.3, "DD-r²SCAN": 9.2, "r²SCAN": 9.5}, "slopes_of_the_formation_energy": {"meV_per_%_of_biaxial_strain": {"(0 0 1)": {"HSE06": -229, "DD-r²SCAN": -238, "r²SCAN": -239}}, "meV_per_%_of_strain_under_uniaxial_stress": {"[1 0 0]": {"HSE06": 8, "DD-r²SCAN": 8, "r²SCAN": 5}, "[1 1 0]": {"HSE06": -154, "DD-r²SCAN": -158, "r²SCAN": -156}, "[0 1 0]": {"HSE06": -52, "DD-r²SCAN": -55, "r²SCAN": -57}}}}], "levels": [{"transition": "(+1/0)", "above_the_valence_band_eV": {"HSE06": 3.08, "DD-r²SCAN": 3.6, "r²SCAN": 2.52}, "growth_of_its_distance_from_the_valence_band_meV_per_GPa": {"HSE06": 8, "DD-r²SCAN": 8, "r²SCAN": 8}, "growth_of_its_distance_from_the_conduction_band_meV_per_GPa": {"HSE06": 6, "DD-r²SCAN": 6, "r²SCAN": 7}}, {"transition": "(0/-1)", "above_the_valence_band_eV": {"HSE06": 4.32, "DD-r²SCAN": 5.02, "r²SCAN": 3.68}, "growth_of_its_distance_from_the_valence_band_meV_per_GPa": {"HSE06": 7, "DD-r²SCAN": 6, "r²SCAN": 8}, "growth_of_its_distance_from_the_conduction_band_meV_per_GPa": {"HSE06": 7, "DD-r²SCAN": 8, "r²SCAN": 7}}], "agreement_of_the_methods": "Each of the defect's volumes and slopes has 3 methods. Of the 20 that aren't close to zero, they agree on every sign, and their range is a median 5% of the largest size. They agree on the order of the charges' volumes. With r²SCAN in VASP at 600 eV, on the same lattice, elastic constants and k-points, the relaxation volume of the charge 0 is 10.6 Å³ against 10.6, which differs by 0% of the host's volume per atom. Its dipole's components change by up to 0.2 eV and its principal values by 0.2, of at most 23.1.", "series_in_HSE06": {"hydrostatic_pressure": {"volume_change_%": [-1.5, 0.0, 1.5], "pressure_GPa": [3.96, 0.0, -3.74], "band_gap_eV": [5.837, 5.784, 5.731], "charge_+1": {"change_in_formation_energy_meV": [223, 0, -218], "the_same_at_the_conduction_band_meV": [276, 0, -271], "mean_distance_from_Ta_to_its_4_nearest_N_Å": [1.903, 1.909, 1.914]}, "charge_0": {"change_in_formation_energy_meV": [252, 0, -249], "mean_distance_from_Ta_to_its_4_nearest_N_Å": [1.955, 1.961, 1.967]}, "charge_-1": {"change_in_formation_energy_meV": [278, 0, -274], "mean_distance_from_Ta_to_its_4_nearest_N_Å": [1.98, 1.987, 1.993]}, "(+1/0)_above_the_valence_band_eV": [3.112, 3.083, 3.053], "(0/-1)_above_the_valence_band_eV": [4.343, 4.316, 4.29]}, "biaxial_strain_on_(0 0 1)": {"strain_%": [-2.0, -1.0, 0.0, 1.0, 2.0], "stress_GPa": [-12.24, -6.02, 0.0, 5.8, 11.34], "volume_change_per_unit_strain": 1.59, "band_gap_eV": [5.433, 5.61, 5.784, 5.918, 5.763], "rise_of_the_valence_top_beyond_its_mean_slope_meV": [2, 1, 0, 1, 4], "charge_+1": {"change_in_formation_energy_meV": [348, 182, 0, -195, -399], "the_same_at_the_conduction_band_meV": [-2, 8, 0, -61, -420], "mean_distance_from_Ta_to_its_4_nearest_N_Å": [1.9, 1.904, 1.909, 1.914, 1.919]}, "charge_0": {"change_in_formation_energy_meV": [353, 180, 0, -186, -378], "mean_distance_from_Ta_to_its_4_nearest_N_Å": [1.95, 1.956, 1.961, 1.967, 1.974]}, "charge_-1": {"change_in_formation_energy_meV": [467, 232, 0, -228, -451], "mean_distance_from_Ta_to_its_4_nearest_N_Å": [1.974, 1.98, 1.987, 1.993, 2.0]}, "(+1/0)_above_the_valence_band_eV": [3.088, 3.081, 3.083, 3.093, 3.104], "(0/-1)_above_the_valence_band_eV": [4.43, 4.368, 4.316, 4.274, 4.243]}, "uniaxial_stress_along_[1 0 0]_unless_another_is_named": {"strain_%": [-1.0, 0.0, 1.0], "stress_GPa": [-3.38, 0.0, 3.43], "volume_change_per_unit_strain": 0.46, "band_gap_eV": [5.732, 5.784, 5.831], "charge_+1": {"direction": ["[1 1 0]", null, "[0 1 0]"], "change_in_formation_energy_meV": [20, 0, -98], "the_same_at_the_conduction_band_meV": [-31, 0, -51], "mean_distance_from_Ta_to_its_4_nearest_N_Å": [1.909, 1.909, 1.912]}, "charge_0": {"direction": ["[1 0 0]", null, "[1 1 0]"], "change_in_formation_energy_meV": [-9, 0, -116], "mean_distance_from_Ta_to_its_4_nearest_N_Å": [1.961, 1.961, 1.965]}, "charge_-1": {"direction": ["[1 0 0]", null, "[1 1 0]"], "change_in_formation_energy_meV": [-10, 0, -155], "mean_distance_from_Ta_to_its_4_nearest_N_Å": [1.984, 1.987, 1.989]}, "(+1/0)_above_the_valence_band_eV": [3.054, 3.083, 3.065], "(0/-1)_above_the_valence_band_eV": [4.315, 4.316, 4.277]}}, "run_times": ["HSE06 relaxation and search for lower states of the perfect supercell, in our DFT code (168 atoms): 25 s on one H200.", "HSE06 relaxation and search for lower states, in our DFT code, 3 runs (168 atoms): 26 to 41 s each on one H100.", "HSE06 relaxations and searches for lower states under strain of the perfect supercell, in our DFT code, 4 runs (168 atoms): 36 to 72 s each on one H200.", "HSE06 relaxations and searches for lower states under strain of the perfect supercell, in our DFT code (168 atoms): 38 s on one H100.", "HSE06 relaxations and searches for lower states under strain, in our DFT code, 3 runs (168 atoms): 152 to 209 s each on one H100.", "DD-r²SCAN relaxation and search for lower states of the perfect supercell, in our DFT code (168 atoms): 33 s on one H100.", "DD-r²SCAN relaxation and search for lower states, in our DFT code, 3 runs (168 atoms): 39 to 52 s each on one H100.", "r²SCAN relaxation and search for lower states of the perfect supercell, in our DFT code (168 atoms): 95 s on 8 vCPUs (AMD EPYC).", "r²SCAN relaxation and search for lower states, in our DFT code, 3 runs (168 atoms): 182 to 479 s each on 8 vCPUs (AMD EPYC, Intel Xeon)."]}